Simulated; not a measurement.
{"formula": "FrNb(PO4)2", "space_group": "C2/m", "property": "orbital make-up of the electronic states", "method": {"name": "r²SCAN, with Löwdin's projections of the states", "program": "our DFT code", "known_error": "In our tests on 61 crystals, our DFT code and VASP agreed within 0.05 eV on a centre and 1 point on a share nine times in ten, but another choice of orbitals often changes a share by 10 to 60% of itself, and typically moves a centre by 0.1 eV, or by 0.3 for an early metal's d and 0.7 for a metal's p."}, "notes": ["Our DFT code projects the states on free atoms' orbitals, made orthogonal by Löwdin's method, and our own script averages over energy, so counts and shares are approximate.", "A shell's centre is the mean energy of the middle 80% of its filled states, over all its element's atoms, and its marks are the means around their 10% and 90% points. Its count includes its share of the bonds, so a formally empty shell has one too.", "What a shell has below the lowest energy that is counted, as in the 2s bands of N, O and F, is left out, so its count can be short.", "Energies are from the valence-band top, and states are counted down to −12 eV. A shell may have gaps between its marks, so its centre is a mean and needn't be a level. Weight in a distant band can pull a mark far out, and the centre too.", "The shares of the highest filled and the lowest empty state are means over any states that are degenerate with them. Those within 0.3 eV can differ, since a flatter band nearby can outweigh that state.", "The rest of the states lies in shells that aren't named, such as most elements' outer s, or in no orbital, as between the atoms. Most metals' empty p shells aren't projected on, so their neighbours' counts and shares take in part of that weight.", "The values leave out spin–orbit coupling.", "The remaining notes are on the crystal's structure and ground state.", "Nearly all the compounds of Fr from which the hull is built are copies of like elements' compounds, so a missing competing phase is likelier than usual.", "In a wide-gap oxide of Ti, V, Nb, Ta, Mo or W, the gap in r²SCAN is typically 0 to 15% below the measured edge of absorption, by our tests."], "structure": {"cell": {"a": 8.768, "b": 5.263, "c": 9.067, "beta": 93.38}, "sites": [["Fr", "2a", 0, 0, 0], ["Nb", "2c", 0, 0, 0.5], ["P", "4i", 0.356, 0, 0.688], ["O", "4i", 0.2101, 0, 0.5809], ["O", "4i", 0.3227, 0, 0.846], ["O", "8j", 0.0498, 0.2641, 0.3558]], "relaxed_in": "r²SCAN", "starting_structure": "a guess, made by putting other elements into another crystal's structure, with its cell estimated from like compounds, by learned potentials and a fit to DFT's volumes"}, "values": {"filled_shells": {"Nb 4d": {"electrons_per_atom": 2.5, "centre_eV": -4.75, "lower_mark_eV": -8.4, "upper_mark_eV": -1.9}, "P 3p": {"electrons_per_atom": 1.0, "centre_eV": -4.93, "lower_mark_eV": -7.2, "upper_mark_eV": -1.6}, "O 2p": {"electrons_per_atom": 5.0, "centre_eV": -2.78, "lower_mark_eV": -6.6, "upper_mark_eV": -0.3}}, "shares_within_0.3_eV_of_the_valence_band_top_percent": {"O 2p": 95, "P 3p": 1, "Nb 4d": 1, "the rest": 3}, "shares_within_0.3_eV_of_the_conduction_band_bottom_percent": {"Nb 4d": 71, "O 2p": 17, "P 3p": 5, "the rest": 7}, "shares_of_the_highest_filled_state_percent": {"O 2p": 96, "P 3p": 1, "the rest": 3}, "shares_of_the_lowest_empty_state_percent": {"Nb 4d": 73, "O 2p": 12, "P 3p": 7, "the rest": 8}}, "ground_state": {"method": "r²SCAN", "program": "our DFT code", "energy_above_hull_meV_per_atom": 0, "magnetic_order": "none"}, "run_times": {"this_property": ["Our DFT code, r²SCAN single point with density of states (12 atoms, 108 k-points, 864-point k-mesh for the density of states): 36 s on 16 vCPUs (Intel Xeon)."]}}